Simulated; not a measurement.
{"material": "Fm-3m LaSe(100) on F-43m GaSb(100)", "family": "metals on semiconductors and insulators", "design": {"substrate": "GaSb", "film": "LaSe", "fit": 1}, "method": "One abrupt interface between two stoichiometric slabs in vacuum, at 0 K, with the film strained to the substrate. Indices are on the axes of each space group's standard setting. Each crystal was relaxed beforehand in r²SCAN+rVV10 in VASP. The learned potential PET-MAD ranked its faces and endings, and with D3 chose the arrangement, and but for magnetic metals and some other magnets set the film's thinning and inner displacements and each slab's far face, which DFT holds as they are. r²SCAN+rVV10 in our DFT code (PAW, 480 eV, dipole correction) relaxed up to 6 Å on each side of the interface, and the same atoms of each slab alone, for up to three pairs of endings. The values are those of the pair with the highest work of separation less the cost of its two cuts, which is the potential's less what the bare slabs gain in DFT. Band edges are those of the unstrained bulk crystals in HSE06, plus any spin–orbit shift from r²SCAN in VASP, lined up by the atoms' potentials in each slab's middle, and followed to the interface along any field there.", "check_against_measurements": {"summary": "The barriers were compared with published measurements on 249 pairs, whatever face was measured and with a pair's two barriers related by its measured gap, and were 0.45 eV off for electrons and 0.53 for holes (root mean square), with the largest misses on wide gaps. Their differences between two substrates under one metal beat predicting none, though for electrons only narrowly without the gaps of over 5 eV, but those between two metals on one substrate didn't: they were 0.44 eV off against 0.38, though 70% of those measured at 0.2 eV or more had the right sign. The works were compared with those of 62 pairs, mostly from liquid drops on ceramics or glass and then raised by 28% (the median by which the solid metals' calculated surface energies exceed their liquids' measured surface tensions), and were 0.76 J/m² too high on average, most of all on nitrides, SiC and diamond, and their differences were worse than predicting none (1.04 against 0.54 J/m²). The dipole is unchecked. Where two metals' barriers were calculated to differ by 0.65 eV or more, the measured difference was typically a third of that, so a ranking of metals is the calculation's, and may not hold in real contacts. The 25 electron barriers that were calculated at 0.6 eV or less, with 1.5 eV or more for holes, were 0.5 eV too low on average. About a fifth of the library was added after this comparison: most of its magnets, ordered alloys and semimetals, every crystal of over 24 atoms, and those with Pr, Nd or a noble gas. Eleven electron barriers with those metals, seven of them Cr's, were then 0.77 eV off, or 0.43 without Cr on BN, which was 2.2 eV too low. Three more were stopped unfinished.", "properties": {"electron barrier": {"bar": "missed, with an error in a change of substrate of 0.63 eV, against a bar of 0.40 and 1.31 for predicting no change", "least_change_taken_as_resolved": "0.65 eV"}, "hole barrier": {"bar": "missed, with an error in a change of substrate of 0.80 eV, against a bar of 0.40 and 1.71 for predicting no change", "least_change_taken_as_resolved": "0.8 eV"}}, "failed": {"a barrier's change between two metals on one substrate": "an error of 0.44 eV, against a bar of 0.40 and 0.38 for predicting no change", "work of separation": "an error in a change of 1.04 J/m², against a bar of 0.45 and 0.54 for predicting no change"}}, "known_limit": "Against measurements of liquid metals on crystals with a gap, this method's works of separation did worse than predicting no change. They are those of ideal, clean faces, and can be many times the measured ones, above all on diamond, SiC and nitrides. Our DFT code often warns that a k-mesh, which is shifted off Γ, lacks the crystal's symmetry. For 107 bulk crystals with that warning, the HSE06 gaps were within 0.1 eV of VASP's. Its effect on the slabs is untested.", "warnings": ["Nothing tests how far the two crystals would react in time, or whether this interface could be grown. Other faces, endings or oxygen contents can give very different values."], "caution": "Some of these results are doubtful; see the notes after them.", "substrate": {"formula": "GaSb", "space_group": "F-43m", "lattice_lengths_A": [6.11, 6.11, 6.11], "face": "(100)", "cells_in_the_ending": 2, "outer_planes_before_relaxing": "Ga, Sb₂ at 1.5 Å", "on_the_relaxed_bare_face": "each element's outermost atom lies at a depth of 0.0 Å for Ga and 0.1 Å for Sb", "hse06_gap_eV": 0.61, "r2scan_rvv10_gap_without_spin_orbit_coupling_eV": 0.49, "spin_orbit_coupling_included": true, "bare_ionisation_energy_eV": 4.34, "bare_electron_affinity_eV": 3.73}, "film": {"formula": "LaSe", "space_group": "Fm-3m", "lattice_lengths_A": [6.083, 6.083, 6.083], "face": "(100)", "cells_in_the_ending": 1, "outer_planes_before_relaxing": "LaSe, LaSe at 3.0 Å", "on_the_relaxed_bare_face": "each element's outermost atom lies at a depth of 0.0 Å for Se and 0.3 Å for La", "note": "The lattice lengths are the unstrained crystal's, and the bare levels the strained film's.", "bare_work_function_eV": 2.23}, "fit": "2 cells of LaSe(100) on 2 of GaSb(100), with [010] along [001], in 37.3 Å² and 48 atoms; the film is strained by +0.4% and +0.4% in the plane and +0.1% along its normal", "values": {"electron_barrier_eV": 0.23, "hole_barrier_eV": 0.39, "work_of_separation_J_per_m2": 1.47, "shortest_distance_across_A": 3.15, "interface_dipole_eV": -1.73}, "standard_errors": {"electron_barrier_eV": 0.2, "hole_barrier_eV": 0.2, "interface_dipole_eV": 0.2}, "definitions": {"electron_barrier_eV": "The substrate's conduction edge less the Fermi level.", "hole_barrier_eV": "The Fermi level less the substrate's valence edge.", "work_of_separation_J_per_m2": "The energy to part the interface into two relaxed slabs, with the film still strained.", "shortest_distance_across_A": "The shortest distance between an atom of the substrate and one of the film.", "interface_dipole_eV": "How far joining raises the film's levels against the substrate's, from where a common vacuum level puts them.", "standard_errors": "Rough allowances for tied endings, a field in a slab, charge in r²SCAN's bands or a semimetal's gap on the k-mesh. They aren't statistical, and leave out the method's own error."}, "search": ["the learned potential PET-MAD, with D3's dispersion, relaxed 32 placings of 2 pairs of endings, and has a work of separation of 1.34 J/m² for this one", "GaSb(100) is made neutral by a partly filled outer plane, and ends, before relaxing and in 2 cells of its face, in Ga, Sb₂ at 1.5 Å", "LaSe ends, before relaxing and in one cell of its face, in LaSe, LaSe at 3.0 Å"], "other_endings": ["in the same DFT with GaSb ending in Sb, Ga₂ at 1.5 Å, which ranks 0.52 J/m² behind: electron barrier 0.70 eV, hole barrier −0.08 eV, dipole −2.80 eV and work of separation 1.18 J/m², with a bare ionisation energy of 4.95 eV for GaSb and La–Sb nearest across (its joined cell's furthest atom, of La, moved 0.71 Å; less sure, for a field in a slab, a negative barrier and states deep in a bare slab's gap)"], "bonding": "shortest distance across 3.15 Å (La–Ga, the film's atom first); contacts within 1.17 times their covalent radii and 0.7 Å of both atoms' shortest: La–Ga 5.4 per nm² at 3.15–3.20 Å, La–Sb 10.7 per nm² at 3.30–3.33 Å", "structure": {"cell_A": [[4.32, 4.32, 0.0], [-4.32, 4.32, 0.0], [0.0, 0.0, 48.0]], "symbols": "Ga Sb Sb Ga Ga Sb Sb Ga Ga Sb Sb Ga Ga Sb Sb Ga Ga Sb Sb Ga Ga Sb Sb Ga Ga Sb Sb Ga Ga Sb Sb Ga La Se La Se La Se La Se La Se La Se La Se La Se", "substrate_atoms": 32, "positions_from_the_learned_potential_A": [[-4.31, 4.32, 7.04], [1.84, 4.32, 7.16], [-1.82, 4.32, 7.16], [2.16, 2.16, 8.77], [2.16, 6.48, 8.77], [0.0, 2.15, 10.34], [-0.0, 6.49, 10.34], [-0.0, 0.0, 11.86], [-0.0, 4.32, 11.86], [2.16, 4.32, 13.39], [-2.16, 4.32, 13.39], [2.16, 2.16, 14.92], [2.16, 6.48, 14.92], [-0.0, 2.16, 16.44], [-0.0, 6.48, 16.44], [0.0, 0.0, 17.97], [0.0, 4.32, 17.97], [2.16, 4.32, 19.5], [-2.16, 4.32, 19.5], [2.16, 2.16, 21.02], [-2.16, 2.16, 21.02], [0.0, 2.16, 22.55], [-0.0, 6.48, 22.55], [0.0, 0.0, 24.08], [0.0, 4.32, 24.08], [2.16, 4.31, 25.55], [-2.16, 4.31, 25.64], [2.11, 2.24, 27.14], [2.11, 6.38, 27.14], [-0.03, 2.12, 28.71], [-0.02, 6.54, 28.71], [-1.77, 4.33, 28.99], [-2.01, 2.18, 40.66], [-4.16, 4.34, 40.96], [-4.16, 4.33, 37.81], [-2.0, 2.17, 37.77], [-2.0, 2.17, 34.79], [-4.16, 4.33, 34.66], [-4.11, 4.33, 31.22], [-2.01, 2.13, 31.85], [-2.01, 6.5, 40.66], [0.16, 4.34, 40.96], [0.16, 4.33, 37.81], [-2.0, 6.49, 37.77], [-2.0, 6.5, 34.79], [0.15, 4.33, 34.66], [0.15, 4.33, 31.34], [-2.01, 6.53, 31.85]], "relaxed_positions_A": [[-4.31, 4.32, 7.04], [1.84, 4.32, 7.16], [-1.82, 4.32, 7.16], [2.16, 2.16, 8.77], [2.16, 6.48, 8.77], [0.0, 2.15, 10.34], [-0.0, 6.49, 10.34], [0.0, 0.0, 11.86], [0.0, 4.32, 11.86], [2.16, 4.32, 13.39], [-2.16, 4.32, 13.39], [2.16, 2.16, 14.92], [2.16, 6.48, 14.92], [0.0, 2.16, 16.44], [0.0, 6.48, 16.44], [0.0, 0.0, 17.97], [0.0, 4.32, 17.97], [2.16, 4.32, 19.5], [-2.16, 4.32, 19.5], [2.16, 2.16, 21.02], [-2.16, 2.16, 21.02], [0.0, 2.16, 22.55], [0.0, 6.48, 22.55], [0.0, 0.0, 24.08], [0.0, 4.32, 24.08], [2.16, 4.32, 25.54], [-2.17, 4.32, 25.66], [2.16, 2.28, 27.16], [2.16, 6.36, 27.16], [-0.0, 2.17, 28.73], [-0.0, 6.47, 28.73], [-2.23, 4.32, 28.88], [-2.15, 2.17, 40.61], [-4.31, 4.33, 40.9], [-4.31, 4.32, 37.76], [-2.15, 2.16, 37.72], [-2.16, 2.16, 34.76], [-4.32, 4.32, 34.57], [-4.3, 4.32, 31.26], [-2.18, 2.11, 31.8], [-2.15, 6.49, 40.61], [0.01, 4.33, 40.9], [0.01, 4.32, 37.76], [-2.15, 6.49, 37.72], [-2.16, 6.49, 34.76], [-0.01, 4.32, 34.57], [-0.07, 4.32, 31.24], [-2.18, 6.53, 31.8]], "largest_force_eV_per_A": 0.045}, "notes_on_the_results": {"warnings": ["GaSb's bare levels, and so the dipole, are those of its partly filled plane, and may be far from a real surface's. So may the line-up, where the crystals hardly bond.", "The Fermi level has reached r²SCAN's own conduction band, whose carriers hold it back, so the barriers are less sure. The edges are read just behind the relaxed atoms.", "The joined cell has rearranged, moving an atom of Ga in GaSb by 2.6 Å, and another search could end elsewhere.", "Alone, the slab of GaSb has rearranged, moving an atom of Ga by 1.3 Å. Its bare levels are that slab's, and the work is measured against it."]}, "run_times": ["structure search with the learned potential PET-MAD and D3 (48 atoms): 100 s on 16 vCPUs (AMD EPYC).", "r²SCAN+rVV10 potentials and edges of a bulk crystal in our DFT code (2 atoms): 4 s on 16 vCPUs (AMD EPYC).", "HSE06 band edges of a bulk crystal in our DFT code (2 atoms): 8 s on 16 vCPUs (AMD EPYC).", "r²SCAN+rVV10 relaxation of a slab in our DFT code, 5 runs (16 to 48 atoms): 41 to 268 s each on 16 vCPUs (AMD EPYC, Intel Xeon).", "r²SCAN+rVV10 single point of a slab in our DFT code, 5 runs (16 to 48 atoms): 18 to 147 s each on 16 vCPUs (AMD EPYC, Intel Xeon)."]}